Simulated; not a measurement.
{"reaction": "MoCl6 + SiH4 → MoHCl5 + SiH3Cl", "what": "Exchange of Cl in molybdenum hexachloride with SiH4, giving the hydride and SiH3–Cl, in the gas", "about": "Each species is calculated as one uncharged molecule in vacuum, in its lowest form found, whatever its form in a real solid, liquid or vapour. Molecules are chosen to fill series, and some have never been made.", "series": ["Exchange of X in MoX6 with SiH4, giving the hydride and SiH3–X, in the gas", "Exchange of Cl in MoCl6 with a co-reactant, in the gas"], "method": {"program": "The DFT code, in Gaussian basis sets, with all electrons and scalar relativity (X2C).", "structures": "Shapes, conformers and spins were searched with the learned potential OrbMol-v2. The lowest few of each spin were then relaxed in PBE0-D3(BJ), which also gave the harmonic vibrations. That used x2c-TZVPPall on C and H, and the energies' basis on other atoms."}, "no_result": "No intact minimum of MoHCl5 was found: in PBE0-D3(BJ) it rearranged as it relaxed, with 1 Cl–H bond formed and 1 Mo–H bond broken.", "run_times": ["search over shapes, conformers and spins, with the learned potential OrbMol-v2, 4 runs (5 to 7 atoms): 10 to 24 s each on 4 vCPUs (AMD EPYC).", "PBE0-D3(BJ) relaxations and vibrations, in the DFT code (7 atoms): 336 s on 8 vCPUs (AMD EPYC).", "single points in four functionals, with PBE0's charges and bond orders, in the DFT code (7 atoms): 182 s on 8 vCPUs (AMD EPYC).", "PBE0-D3(BJ) relaxations and vibrations, in the DFT code, 3 runs (5 to 7 atoms): 10 to 799 s each on 4 vCPUs (AMD EPYC).", "single points in four functionals, with PBE0's charges and bond orders, in the DFT code, 2 runs (5 atoms): 12 s each on 4 vCPUs (AMD EPYC)."]}